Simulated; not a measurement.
{"formula": "ZrPd6Zn", "space_group": "P4/mmm", "property": "Bader charges", "method": {"name": "r²SCAN, with Bader's analysis of the density", "program": "our DFT code", "known_error": "In our tests on over 100 crystals, our DFT code's and VASP's mean charges of an element differed by 0.01 e in the median, and by about 0.3 e at most, in perchlorates, where our DFT code's match a calculation with all the electrons."}, "notes": ["Sites are numbered by element in the order of the structure's list, and are given only where an element's atoms differ by 0.05 e or more.", "A Bader charge is not an oxidation state: in a salt it's usually smaller, and in an alloy it also counts how the atoms share the space.", "Our own script averages the atoms' charges, and gives any maximum of the density on a bond between two like atoms of a non-metal or metalloid to those atoms.", "Electrons between the atoms, as in an electride, count as an atom's unless the density has a maximum there."], "values": {"mean_charges_e": {"Zr": 1.82, "Pd": -0.39, "Zn": 0.52}, "charges_of_unlike_sites_e": {"Pd1": -0.54, "Pd2": -0.21, "Pd3": -0.4}, "mean_basin_volumes_Å3": {"Zr": 12.2, "Pd": 16.4, "Zn": 11.7}}, "structure": {"cell": {"a": 3.963, "c": 7.79}, "sites": [["Zr", "1a", 0, 0, 0], ["Pd", "1c", 0.5, 0.5, 0], ["Pd", "1d", 0.5, 0.5, 0.5], ["Pd", "4i", 0, 0.5, 0.2556], ["Zn", "1b", 0, 0, 0.5]], "relaxed_in": "r²SCAN", "starting_structure": "a guess, made by putting other elements into a known structure and scaling its cell"}, "ground_state": {"method": "r²SCAN", "program": "our DFT code", "energy_above_hull_meV_per_atom": 9, "magnetic_order": "none"}, "run_times": {"this_property": ["Our DFT code, r²SCAN single point with Bader charges (8 atoms, 810 k-points): 17 s on 4 vCPUs (AMD EPYC)."]}}